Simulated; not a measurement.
{"property": "migration barrier, by several methods", "host": "YF3", "host_structure": "orthorhombic", "defect": "vacancy of Y", "charge": -3, "unpaired_electrons": 0, "definition": "One hop of an atom of Y into the fully charged vacancy, over the shortest distance between two sites of that element (in r²SCAN's perfect crystal, 3.59 Å), counted from the lower of its two ends. It had one elastic band, and no other path or form was sought, so it needn't be the barrier to long-range diffusion. That charge needn't be the stable one.", "in_every_method": "The structures are r²SCAN's, in fixed supercells on the host's r²SCAN lattice, and the other methods' values are at those. A method shares the doubts of those that it builds on. There is no zero-point, thermal or spin–orbit term, and the two functionals have no added dispersion term. The supercells have no spin polarisation. A charged cell has a uniform background, and no correction, which would nearly cancel in a barrier.", "check_against_measurements": "The measured barriers were in cubic halides, LiH, MgO and SrTiO₃, and all but one were under 1 eV, so they say little of other oxides, nitrides or higher charges, whose errors may be several times as large.", "methods": [{"method": "r²SCAN", "program": "dft", "how": "Plane-wave PAW DFT at 520 eV, in 256 sites. The structures were relaxed with Γ alone, and the value is from single points with one mean-value k-point.", "known_error": "It missed 18 measured barriers of vacancies in simple salts and oxides by 0.10 eV on average (at worst 0.34 too low).", "barrier_eV": 2.83, "energies_of_the_band's_images_as_relaxed_eV": [0.0, 0.4, 1.85, 2.83, 1.89, 0.68, 0.0]}, {"method": "HSE06", "program": "dft", "how": "r²SCAN's value, plus the change from r²SCAN to HSE06 in self-consistent single points, in 64 sites at 520 eV with 2×2×2 k-points.", "known_error": "It missed 18 measured barriers of vacancies in simple salts and oxides by 0.12 eV on average (at worst 0.38 too low).", "barrier_eV": 2.65}, {"method": "RPA+ on r²SCAN's orbitals", "program": "dft", "how": "r²SCAN's value, plus the change from r²SCAN to exact exchange with random-phase correlation and a local short-range correction, evaluated once on r²SCAN's orbitals. That is for the whole cell of 64 sites at 500 eV, without the cores' correlation, at the one k-point (½, ½, 0).", "known_error": "It missed 18 measured barriers of vacancies in simple salts and oxides by 0.09 eV on average (at worst 0.33 too low). Another k-point moved its change by up to 0.24 eV in a test with a small gap, and by 0.03 or less in four others.", "barrier_eV": 2.89, "each_run_with_its_scf": ["6.4 minutes on 32 vCPUs, with 14 GiB", "7.4 minutes on 32 vCPUs, with 14 GiB"]}, {"method": "RPA+ on HSE06's orbitals", "program": "dft", "how": "HSE06's value, plus the change from HSE06 to exact exchange with random-phase correlation and a local short-range correction, evaluated once on HSE06's orbitals. That is for the whole cell of 64 sites at 500 eV, without the cores' correlation, at the one k-point (½, ½, 0).", "known_error": "It missed 18 measured barriers of vacancies in simple salts and oxides by 0.09 eV on average (at worst 0.34 too low). Other k-points moved its change by up to 0.05 eV in five hops in Si and Ge.", "barrier_eV": 2.88, "each_run_with_its_scf": ["8.9 minutes on 32 vCPUs, with 19 GiB", "8.4 minutes on 32 vCPUs, with 19 GiB"]}, {"method": "CCSD(T) embedded in RPA+", "program": "dft", "how": "The value in RPA+ on HSE06's orbitals, plus the change when coupled cluster with singles, doubles and perturbative triples replaces it for a region around the defect, in the same cell and at the same k-point. It keeps about 8 to 11 virtual natural orbitals for each occupied one, with an MP2 correction for more. The rest of the crystal stays in RPA+.", "known_error": "It missed 18 measured barriers of vacancies in simple salts and oxides by 0.09 eV on average (at worst 0.34 too low). A larger region or more virtual orbitals moved it by up to 0.03 eV in five simple closed-shell hops.", "why_null": "It wasn't run, since a region of whole shells, with all the nearest neighbours of the atoms that change, would have over about 48 occupied orbitals, the limit that was set for these machines' memory.", "barrier_eV": null}], "structures": {"about": "r²SCAN's places in the smaller cell, in Å, of the atoms near the change, at the minimum and then at the saddle, where like atoms are paired by nearness.", "unit_cell_ang": [[0.0, 0.0, 4.377], [6.374, 0.0, 0.0], [0.0, 6.862, 0.0]], "supercell_ang": [[6.374, 6.862, 0.0], [-6.374, 6.862, 0.0], [-6.374, 0.0, 8.754]], "atoms": ["Y 0.00 0.00 0.00 → -1.78 0.00 0.52", "F -1.70 1.36 0.07 → -2.21 1.95 0.25", "F -1.70 -1.36 0.07 → -2.20 -1.95 0.25", "F -0.86 0.00 -2.20 → -1.28 0.00 -1.58", "F -0.55 0.00 2.17 → -0.75 0.00 2.32", "Y -1.53 3.40 -0.65 → -1.49 3.62 -0.81", "Y -1.53 -3.40 -0.65 → -1.49 -3.62 -0.81", "Y -3.06 0.00 -2.87 → -3.03 0.00 -2.93", "F 1.48 1.33 1.24 → 1.44 1.33 1.30", "F 1.48 -1.33 1.24 → 1.44 -1.33 1.30", "F -2.81 -2.28 2.33 → -2.87 -2.24 2.48", "F -2.81 2.28 2.33 → -2.87 2.24 2.48", "F 0.39 -2.18 -0.90 → 0.19 -2.27 -0.96", "F 0.39 2.18 -0.90 → 0.19 2.27 -0.96", "F -3.74 3.44 -0.05 → -3.83 3.68 -0.15", "F -3.74 -3.44 -0.05 → -3.83 -3.68 -0.15", "F -4.20 0.00 -1.03 → -3.85 0.00 -0.80", "F -2.85 2.16 -2.08 → -2.83 2.21 -2.13", "F -2.85 -2.16 -2.08 → -2.83 -2.21 -2.13", "F 2.35 0.00 -0.78 → 2.64 0.00 -0.83", "Y 0.17 0.00 -4.49 → 0.29 0.00 -4.72", "F -0.55 -3.46 1.42 → -0.53 -3.50 1.42", "F -0.55 3.46 1.42 → -0.53 3.50 1.42", "F -1.75 1.29 -4.23 → -1.57 1.26 -4.15", "F -1.75 -1.29 -4.23 → -1.57 -1.26 -4.15", "F 1.39 1.31 -3.02 → 1.33 1.27 -3.09", "F 1.39 -1.31 -3.02 → 1.33 -1.27 -3.09", "F -5.11 1.37 1.25 → -4.97 1.35 1.27", "F -5.11 -1.37 1.25 → -4.97 -1.35 1.27"]}, "run_times": ["r²SCAN relaxation of the crystal, in the DFT code (16 atoms): 24 s on 16 vCPUs (AMD EPYC).", "r²SCAN relaxation, in the DFT code, 4 runs (63 to 255 atoms): 10 to 69 s each on 16 vCPUs (AMD EPYC).", "r²SCAN elastic band, in the DFT code, 2 runs (63 to 255 atoms): 35 to 177 s each on 32 vCPUs (AMD EPYC).", "r²SCAN single point, in the DFT code, 4 runs (63 to 255 atoms): 13 to 57 s each on 16 vCPUs (AMD EPYC).", "HSE06 single point, in the DFT code, 2 runs (63 atoms): 59 to 67 s each on 16 vCPUs (AMD EPYC).", "RPA+ single point on r²SCAN's orbitals, in the DFT code, 2 runs (63 atoms): 383 to 447 s each on 32 vCPUs (AMD EPYC).", "RPA+ single point on HSE06's orbitals, in the DFT code, 2 runs (63 atoms): 506 to 536 s each on 32 vCPUs (AMD EPYC)."]}